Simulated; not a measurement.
{"step": "CNH2* → NH2* + C*", "face": "Al₃Ta(110)", "method": "r²SCAN+rVV10 single points in two plane-wave PAW programs, our DFT code and VASP 6.6.1 (at 600 eV, mostly on its GW or hard potentials, with real-space projectors and from a rough start in RPBE), on a saddle and the minima on its two sides, as rev-vdW-DF2 made them from a learned potential's path. They share the slab of 84 atoms, the k-mesh and the smearing. Both values are without spin, so that they can be compared. rev-vdW-DF2 found no moment at the saddle, though r²SCAN may have a lower, magnetic state. The minima needn't be the lowest states of the reactants and products, and a star marks what is adsorbed. This tests the programs, and says nothing of the functional's own error.", "bonded": {"before": "C to 3 Al and 1 Ta; N to 1 Al", "top": "C to 3 Al and 1 Ta; N to 1 Al", "after": "C to 3 Al and 1 Ta; N to 2 Al"}, "top_above_the_minimum_before_it_eV": {"our DFT code": 0.78, "VASP": 0.783, "difference": "0.003 eV, 0.4% of their mean size"}, "top_above_the_minimum_after_it_eV": {"our DFT code": 2.07, "VASP": 2.071, "difference": "0.001 eV, 0.0% of their mean size"}, "run_times": ["r²SCAN+rVV10 single point on a slab in our DFT code, with a search for lower electronic states, 3 runs (88 atoms): 114 to 237 s each on 16 vCPUs (AMD EPYC, Intel Xeon)."]}